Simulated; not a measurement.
{"formula": "BaIn2Si3O10", "space_group": "P2_1/m", "property": "orbital make-up of the electronic states", "method": {"name": "r²SCAN, with Löwdin's projections of the states", "program": "our DFT code", "known_error": "In our tests on 61 crystals, our DFT code and VASP agreed within 0.05 eV on a centre and 1 point on a share nine times in ten, but another choice of orbitals often changes a share by 10 to 60% of itself, and typically moves a centre by 0.1 eV, or by 0.3 for an early metal's d and 0.7 for a metal's p."}, "notes": ["Our DFT code projects the states on free atoms' orbitals, made orthogonal by Löwdin's method, and our own script averages over energy, so counts and shares are approximate.", "A shell's centre is the mean energy of the middle 80% of its filled states, over all its element's atoms, and its marks are the means around their 10% and 90% points. Its count includes its share of the bonds, so a formally empty shell has one too.", "What a shell has below the lowest energy that is counted, as in the 2s bands of N, O and F, is left out, so its count can be short.", "Energies are from the valence-band top, and states are counted down to −12 eV, or −17 for Ba 5p and In 5s. A shell may have gaps between its marks, so its centre is a mean and needn't be a level. Weight in a distant band can pull a mark far out, and the centre too.", "The shares of the highest filled and the lowest empty state are means over any states that are degenerate with them. Those within 0.3 eV can differ, since a flatter band nearby can outweigh that state.", "The empty d shell of Ba is projected on for the shares, and not for the counts.", "The d shell of Ba is wide enough to take in part of the neighbours' states, so its weight in the filled states can be too high.", "These states are calculated without spin–orbit coupling, which would split Ba 5p and In 5p.", "The remaining notes are on the crystal's structure and ground state.", "The gap in r²SCAN is typically 20 to 30% too narrow, by our tests."], "caution": "Some of these results are doubtful; see the notes after them.", "values": {"filled_shells": {"Ba 5p": {"electrons_per_atom": 5.9, "centre_eV": -10.05, "lower_mark_eV": -10.2, "upper_mark_eV": -8.9}, "In 5s": {"electrons_per_atom": 0.5, "centre_eV": -5.23, "lower_mark_eV": -6.6, "upper_mark_eV": -2.7}, "In 5p": {"electrons_per_atom": 0.7, "centre_eV": -3.53, "lower_mark_eV": -5.6, "upper_mark_eV": -1.6}, "Si 3p": {"electrons_per_atom": 0.9, "centre_eV": -4.1, "lower_mark_eV": -6.7, "upper_mark_eV": -1.8}, "O 2p": {"electrons_per_atom": 5.1, "centre_eV": -2.4, "lower_mark_eV": -5.7, "upper_mark_eV": -0.4}}, "shares_within_0.3_eV_of_the_valence_band_top_percent": {"O 2p": 96, "Ba 5d": 1, "Si 3p": 1, "the rest": 2}, "shares_within_0.3_eV_of_the_conduction_band_bottom_percent": {"In 5s": 37, "O 2p": 9, "In 5p": 2, "Si 3p": 1, "Ba 5d": 1, "the rest": 50}, "shares_of_the_highest_filled_state_percent": {"O 2p": 98, "Si 3p": 1, "the rest": 1}, "shares_of_the_lowest_empty_state_percent": {"In 5s": 36, "O 2p": 6, "In 5p": 2, "Si 3p": 1, "Ba 5d": 1, "the rest": 54}}, "structure": {"cell": {"a": 5.34, "b": 11.995, "c": 6.651, "beta": 106.5}, "sites": [["Ba", "2e", 0.2442, 0.25, 0.4781], ["In", "4f", 0.1569, 0.6, 0.1785], ["Si", "2e", 0.423, 0.25, 0.0115], ["Si", "4f", 0.3005, 0.5569, 0.709], ["O", "2e", 0.122, 0.25, 0.8686], ["O", "2e", 0.6387, 0.25, 0.8828], ["O", "4f", 0.0952, 0.5475, 0.8535], ["O", "4f", 0.1493, 0.6177, 0.4921], ["O", "4f", 0.4399, 0.0592, 0.6918], ["O", "4f", 0.4612, 0.1419, 0.1651]], "relaxed_in": "r²SCAN", "starting_structure": "a guess, made by putting other elements into another crystal's structure, and relaxing or resizing it with learned potentials"}, "ground_state": {"method": "r²SCAN", "program": "our DFT code", "energy_above_hull_meV_per_atom": 0, "magnetic_order": "none"}, "notes_on_the_results": {"notes": ["The highest energy at which Ba 5p holds most of the states is −9.92 eV, and the next band begins 1.80 eV above that.", "The rest of the states lies in shells that aren't named, such as most elements' outer s, or in no orbital, as between the atoms. At the conduction-band bottom it is so large that the named shells are a poor description. Most metals' empty p shells aren't projected on, so their neighbours' counts and shares take in part of that weight."]}, "run_times": {"this_property": ["Our DFT code, r²SCAN single point with density of states, 2 runs (32 atoms, 60 k-points, 495-point k-mesh for the density of states): 63 to 75 s each on 16 vCPUs (AMD EPYC).", "Of these, the runs added for the analysis of the shells (methods run: r²SCAN) used 20 vCPU-minutes.", "Of these, the runs added for the analysis of the band edges (methods run: r²SCAN) used 17 vCPU-minutes.", "A calculation may also rest on runs that weren't added for it."]}}